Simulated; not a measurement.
{"material": "amorphous Al₇₃Si₁₇Sc₁₀ oxide", "family": "silicate, aluminate and oxynitride glasses", "design": {"Al": 73, "Mg": 0, "Sr": 0, "La": 0, "Y": 0, "Sc": 10, "Ta": 0, "Ti": 0, "nitrogen": 0}, "nominal_atomic_percent": {"Al": 28.24, "Si": 6.58, "Sc": 3.87, "O": 61.31}, "method": "One small cell of this glass, which a learned potential quenched from the melt. r²SCAN in the DFT code relaxed the atoms without spin, in a cell whose volume the potential had set, and HSE06 was run on the result. A gap lies between a cell's highest filled and lowest empty levels at Γ, so tail and defect states count. The formation energy is from the elements' crystals and O₂ and N₂ molecules, with no correction. The quench is many orders of magnitude faster than any real melt's, and the glass has no hydrogen or pores, so a deposited film may be denser or lighter. This composition may crystallise or unmix when it is really melted.", "check_against_measurements": "None of these values has been checked against measurements.", "atoms_in_the_cell": {"Al": 22, "O": 49, "Sc": 4, "Si": 5}, "shows_crystalline_order": false, "formation_energy_ev_per_atom": -3.133, "r2scan_gap_ev": 4.106, "hse06_gap_ev": 5.26, "relaxation": {"converged": true, "steps": 5, "energy_change_ev": -0.077, "largest_force_left_ev_per_angstrom": 0.038}, "structure_from_the_learned_potential": {"cubic_cell_side_angstrom": 9.872, "positions_angstrom": {"Al": [[5.779, 6.62, 1.284], [0.528, 6.206, 7.981], [2.572, 8.629, 7.554], [4.882, 7.104, 6.243], [1.561, 3.944, 5.47], [6.907, 4.644, 5.458], [3.603, 6.327, 8.946], [5.4, 9.023, 8.752], [4.8, 3.36, 1.831], [8.464, 1.923, 5.548], [0.927, 2.141, 9.832], [7.935, 4.532, 0.182], [9.288, 3.783, 7.414], [2.158, 7.043, 4.794], [3.468, 3.131, 8.266], [6.972, 1.043, 3.286], [2.814, 0.03, 3.315], [4.323, 5.019, 3.864], [9.763, 8.709, 6.287], [6.008, 7.972, 3.962], [1.339, 1.669, 7.18], [5.202, 0.014, 1.432]], "O": [[6.681, 1.058, 5.223], [3.272, 3.733, 2.787], [8.228, 2.456, 3.79], [3.941, 6.617, 0.763], [5.085, 2.449, 7.679], [6.88, 5.934, 0.034], [7.846, 3.424, 6.416], [0.463, 7.646, 4.953], [0.003, 2.434, 8.337], [6.51, 6.004, 6.495], [5.748, 8.373, 0.527], [0.118, 0.843, 0.738], [1.266, 9.705, 6.969], [8.423, 9.87, 2.829], [5.341, 4.989, 2.279], [1.343, 3.422, 1.027], [1.638, 5.844, 2.149], [2.751, 8.093, 3.521], [8.185, 5.06, 4.252], [3.056, 7.505, 6.256], [3.208, 4.816, 8.305], [7.648, 8.245, 4.922], [4.55, 3.08, 0.103], [3.865, 9.528, 8.154], [0.659, 4.932, 6.713], [3.642, 0.993, 4.459], [5.473, 8.707, 5.644], [8.603, 4.248, 1.75], [4.93, 6.592, 4.471], [9.052, 5.117, 8.708], [7.162, 3.123, 9.376], [4.964, 7.148, 8.088], [3.45, 9.683, 1.652], [1.947, 7.2, 8.655], [1.146, 0.567, 3.189], [0.652, 3.897, 3.595], [9.282, 7.493, 7.51], [5.794, 0.778, 9.665], [0.311, 2.492, 5.863], [2.623, 5.272, 4.736], [5.364, 3.904, 4.881], [6.918, 7.133, 2.646], [2.31, 1.88, 8.742], [6.867, 8.933, 7.649], [0.302, 8.289, 1.889], [8.622, 0.214, 6.193], [5.774, 1.931, 2.252], [2.718, 2.839, 6.438], [5.847, 9.488, 3.055]], "Sc": [[4.648, 2.08, 5.603], [7.309, 6.849, 8.111], [8.769, 7.598, 3.338], [2.346, 7.636, 1.602]], "Si": [[8.84, 3.923, 3.29], [5.798, 2.327, 9.167], [6.991, 9.377, 6.015], [1.748, 4.258, 2.312], [0.049, 0.063, 2.127]]}}, "structure_relaxed_by_dft": {"cubic_cell_side_angstrom": 9.872, "positions_angstrom": {"Al": [[5.778, 6.618, 1.268], [0.527, 6.201, 7.968], [2.563, 8.618, 7.546], [4.875, 7.125, 6.249], [1.555, 3.943, 5.47], [6.904, 4.638, 5.473], [3.597, 6.312, 8.942], [5.377, 9.027, 8.747], [4.808, 3.367, 1.839], [8.46, 1.916, 5.54], [0.948, 2.132, 9.844], [7.936, 4.526, 0.172], [9.296, 3.766, 7.404], [2.159, 7.05, 4.783], [3.465, 3.131, 8.285], [6.962, 1.039, 3.28], [2.84, 0.045, 3.306], [4.328, 5.013, 3.878], [9.768, 8.704, 6.279], [6.006, 7.97, 3.956], [1.345, 1.666, 7.193], [5.21, 0.008, 1.417]], "O": [[6.681, 1.063, 5.223], [3.272, 3.721, 2.804], [8.23, 2.449, 3.79], [3.94, 6.637, 0.753], [5.079, 2.444, 7.695], [6.876, 5.923, 0.017], [7.837, 3.406, 6.426], [0.471, 7.661, 4.941], [0.018, 2.428, 8.343], [6.523, 6.008, 6.511], [5.767, 8.366, 0.506], [0.129, 0.857, 0.772], [1.268, 9.696, 6.959], [8.445, 9.871, 2.857], [5.33, 5.003, 2.287], [1.368, 3.44, 1.009], [1.65, 5.842, 2.164], [2.772, 8.096, 3.508], [8.169, 5.037, 4.257], [3.054, 7.504, 6.246], [3.182, 4.809, 8.306], [7.638, 8.243, 4.913], [4.545, 3.106, 0.113], [3.848, 9.516, 8.145], [0.651, 4.929, 6.701], [3.673, 1.015, 4.45], [5.463, 8.72, 5.623], [8.596, 4.234, 1.748], [4.941, 6.584, 4.486], [9.06, 5.098, 8.703], [7.154, 3.116, 9.386], [4.952, 7.153, 8.084], [3.457, 9.679, 1.644], [1.94, 7.194, 8.636], [1.174, 0.58, 3.213], [0.648, 3.889, 3.591], [9.267, 7.483, 7.497], [5.766, 0.781, 9.66], [0.301, 2.494, 5.876], [2.63, 5.273, 4.757], [5.356, 3.892, 4.899], [6.917, 7.142, 2.626], [2.323, 1.862, 8.749], [6.851, 8.949, 7.63], [0.304, 8.309, 1.921], [8.625, 0.206, 6.187], [5.794, 1.946, 2.239], [2.704, 2.827, 6.437], [5.852, 9.488, 3.038]], "Sc": [[4.627, 2.073, 5.627], [7.29, 6.882, 8.117], [8.762, 7.64, 3.318], [2.351, 7.631, 1.603]], "Si": [[8.831, 3.915, 3.289], [5.78, 2.332, 9.185], [6.987, 9.381, 5.995], [1.758, 4.25, 2.315], [0.071, 0.074, 2.158]]}}, "run_times": ["a learned potential's quench at 7 K/ps in LAMMPS, 4 melts to a run, 4 runs (398 to 401 atoms): 3,491 to 3,526 s each on 4 vCPUs (AMD EPYC).", "a learned potential's quench of 6 small cells in LAMMPS (80 atoms): 229 s on 4 vCPUs (AMD EPYC).", "r²SCAN relaxation, 6 runs (80 to 83 atoms): 19 to 98 s each on 16 vCPUs (Intel Xeon).", "r²SCAN single point, 6 runs (80 to 83 atoms): 7 to 11 s each on 16 vCPUs (Intel Xeon).", "HSE06 single point, 6 runs (80 to 83 atoms): 16 to 26 s each on 16 vCPUs (Intel Xeon)."]}